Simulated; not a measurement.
{"series": "Ordered monolayers: R = phenyl; bare CoSi₂(111), ending in a Si–Co–Si trilayer; 4.10 molecules per nm²", "what_changes": "the head", "about": "These values are gathered from the members' own records, and the series may have further members that aren't given here. A pair of members is compared in the methods that have both. The methods disagree on it if two put it in opposite orders, each by more than any stated margin, and it's otherwise too close to tell if one is within that margin. Signs are counted likewise. A percentage is null where the mean size is within the margin. Agreement between methods doesn't show that they're right.", "quantities": [{"quantity": "the energy of the equation, per molecule, in eV", "methods_and_checks": ["Plane-wave PAW DFT in VASP 6.6.1, at 0 K with no vibrations. rev-vdW-DF2 relaxed the structures, and r²SCAN+rVV10, optB88-vdW and BEEF-vdW are single points on those. These calculations missed our marks against measured monolayers, as their changes of work function are off by 69 to 87%, mostly too negative, and their energies are unchecked. A second, harder search of 55 random layers found a packing over 0.1 eV lower for 3 of them, by up to 0.3 eV (16%). It moved their changes of work function, which depend strongly on the packing, by about 0.14 eV (12%) on average, and by up to 1.6 eV."], "members": [{"member": "R–COOH → RCOO* + ½ H₂", "rev-vdW-DF2": -1.68, "r²SCAN+rVV10": -1.92, "optB88-vdW": -1.8, "BEEF-vdW": -1.45}, {"member": "R–NH₂ → RNH₂*", "note": "Not every molecule has a bond to the face, going by distances.", "rev-vdW-DF2": -0.89, "r²SCAN+rVV10": -1.0, "optB88-vdW": -1.0, "BEEF-vdW": -0.59}, {"member": "R–PO(OH)₂ → RPO₃H* + ½ H₂", "note": "A proton has passed between the cell's heads, which hold 0 and 2 acidic H, so the equation gives only their average form. One of the face's Co has moved by 1.0 Å under the layer, and the values include that change of the face.", "rev-vdW-DF2": -2.37, "r²SCAN+rVV10": -2.73, "optB88-vdW": -2.44, "BEEF-vdW": -1.92}, {"member": "R–SH → RS* + ½ H₂", "rev-vdW-DF2": -1.49, "r²SCAN+rVV10": -1.64, "optB88-vdW": -1.53, "BEEF-vdW": -1.09}], "agreement": {"margin": 0.1, "all methods": {"on_each_member's_sign": {"agree": 4, "disagree": 0}, "on_each_pair's_order": {"agree": 6, "disagree": 0}}, "r²SCAN+rVV10 against rev-vdW-DF2": {"on_each_member's_sign": {"agree": 4, "disagree": 0}, "on_each_pair's_order": {"agree": 6, "disagree": 0}, "mean_difference": -0.215, "mean_absolute_difference_as_percent_of_the_mean_size": 13.4, "mean_absolute_difference_in_changes_between_members_as_percent_of_their_mean_size": 18.1}, "optB88-vdW against rev-vdW-DF2": {"on_each_member's_sign": {"agree": 4, "disagree": 0}, "on_each_pair's_order": {"agree": 6, "disagree": 0}, "mean_difference": -0.085, "mean_absolute_difference_as_percent_of_the_mean_size": 5.3, "mean_absolute_difference_in_changes_between_members_as_percent_of_their_mean_size": 6.0}, "BEEF-vdW against rev-vdW-DF2": {"on_each_member's_sign": {"agree": 4, "disagree": 0}, "on_each_pair's_order": {"agree": 6, "disagree": 0}, "mean_difference": 0.345, "mean_absolute_difference_as_percent_of_the_mean_size": 21.5, "mean_absolute_difference_in_changes_between_members_as_percent_of_their_mean_size": 16.4}}}, {"quantity": "the change of work function, in eV", "methods_and_checks": ["Plane-wave PAW DFT in VASP 6.6.1, at 0 K with no vibrations. rev-vdW-DF2 relaxed the structures, and r²SCAN+rVV10, optB88-vdW and BEEF-vdW are single points on those. These calculations missed our marks against measured monolayers, as their changes of work function are off by 69 to 87%, mostly too negative, and their energies are unchecked. A second, harder search of 55 random layers found a packing over 0.1 eV lower for 3 of them, by up to 0.3 eV (16%). It moved their changes of work function, which depend strongly on the packing, by about 0.14 eV (12%) on average, and by up to 1.6 eV."], "members": [{"member": "R–COOH → RCOO* + ½ H₂", "rev-vdW-DF2": -2.56, "r²SCAN+rVV10": -2.86, "optB88-vdW": -2.51, "BEEF-vdW": -2.53}, {"member": "R–NH₂ → RNH₂*", "note": "Not every molecule has a bond to the face, going by distances.", "rev-vdW-DF2": -1.95, "r²SCAN+rVV10": -2.06, "optB88-vdW": -1.95, "BEEF-vdW": -1.95}, {"member": "R–PO(OH)₂ → RPO₃H* + ½ H₂", "note": "A proton has passed between the cell's heads, which hold 0 and 2 acidic H, so the equation gives only their average form. One of the face's Co has moved by 1.0 Å under the layer, and the values include that change of the face.", "rev-vdW-DF2": -2.79, "r²SCAN+rVV10": -3.02, "optB88-vdW": -2.78, "BEEF-vdW": -2.75}, {"member": "R–SH → RS* + ½ H₂", "rev-vdW-DF2": -1.75, "r²SCAN+rVV10": -1.91, "optB88-vdW": -1.72, "BEEF-vdW": -1.71}], "agreement": {"margin": 0.3, "all methods": {"on_each_member's_sign": {"agree": 4, "disagree": 0}, "on_each_pair's_order": {"agree": 4, "disagree": 0, "too_close_to_tell": 2}}, "r²SCAN+rVV10 against rev-vdW-DF2": {"on_each_member's_sign": {"agree": 4, "disagree": 0}, "on_each_pair's_order": {"agree": 4, "disagree": 0, "too_close_to_tell": 2}, "mean_difference": -0.2, "mean_absolute_difference_as_percent_of_the_mean_size": 8.8, "mean_absolute_difference_in_changes_between_members_as_percent_of_their_mean_size": 17.2}, "optB88-vdW against rev-vdW-DF2": {"on_each_member's_sign": {"agree": 4, "disagree": 0}, "on_each_pair's_order": {"agree": 4, "disagree": 0, "too_close_to_tell": 2}, "mean_difference": 0.0225, "mean_absolute_difference_as_percent_of_the_mean_size": 1.0, "mean_absolute_difference_in_changes_between_members_as_percent_of_their_mean_size": 4.6}, "BEEF-vdW against rev-vdW-DF2": {"on_each_member's_sign": {"agree": 4, "disagree": 0}, "on_each_pair's_order": {"agree": 4, "disagree": 0, "too_close_to_tell": 2}, "mean_difference": 0.0275, "mean_absolute_difference_as_percent_of_the_mean_size": 1.2, "mean_absolute_difference_in_changes_between_members_as_percent_of_their_mean_size": 3.5}}}]}